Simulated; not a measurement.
{"reaction": "Al(CH3CH(CH3)O)(CH3)2 + HBr → Al(CH3)2Br + CH3CH(CH3)OH", "what": "Protolysis in the gas: the Br of HBr takes the place of CH3CH(CH3)O on Al, and that leaves with its H.", "abbreviations": {"CH3CH(CH3)O": "isopropoxide"}, "about": "One reaction of two uncharged molecules in the gas. The first is a precursor for atomic layer or chemical vapour deposition, a fragment of one or the product of its earlier exchanges, and the other a co-reactant, etchant, by-product or radical that it may meet. Such reactions run where doses overlap, and are only analogues of those on a surface. The reaction was listed by rule, so the same pair may react faster in another way, and its molecules may never have been made. Each is taken as a monomer, though some, such as BH3 and many of Al's, dimerise. Formulas show which atoms are joined, and no multiple bonds.", "method": {"program": "PySCF 2.15.1, in Gaussian basis sets with density fitting. Elements beyond Kr have scalar-relativistic core potentials, and lighter ones no relativity.", "search": "The learned potential OrbMol-v2 searched each molecule's shapes, conformers and spins. It sought the path from random guesses with the bonds half made, and by drawing the free molecules together, and followed each saddle down on both sides. Isomers of one complex are taken to interconvert freely.", "structures": "The lowest few forms of each molecule and the lowest path's saddles were relaxed in ωB97X-D3(BJ), in def2-TZVP with def2-SVP on C and H. So were that path's intermediates, and the reactants' complex and the deepest one where the potential binds them by over 34 kJ/mol, in one whole spin. That functional also gave the harmonic vibrations (by finite differences), the dipoles, the Mayer bond orders and the Hirshfeld charges, whose free atoms are spherical, spin-restricted Hartree–Fock ones.", "energies": "Single points on those structures in def2-TZVPD, with no counterpoise correction. ωB97M-V is the main method, and each molecule has the spin that is lowest in it. Open shells are unrestricted, and so is a singlet saddle, pair's complex or molecule with a partly filled d shell, where ωB97X-D3(BJ) finds that lower. Those states were tested for stability only in that functional, from which the others start. The d⁰ molecules of Cr, Ru and Os were tested too, unless a doubt says otherwise, but are taken as open shells only where all four functionals prefer that by 8 kJ/mol or more, since exact exchange favours it. Other singlet molecules are restricted and untested. r²SCAN has no exact exchange, and usually puts barriers too low. Spin–orbit coupling is left out, but for the levels of free O, OH and halogen atoms, which are from separate first-order PBE0 runs in our DFT code.", "CCSD(T)": "On restricted Hartree–Fock orbitals with a frozen core, in def2-TZVPP, plus MP2's change on going to def2-QZVPP. It isn't extrapolated to a complete basis. Transition metals' outer s and p shells, and the d shells of Ga to Br and In to I, are correlated in these valence bases with no counterpoise correction, which overbinds their saddles and complexes (by up to 26 kJ/mol, or 39%, in a few tests in MP2).", "thermal_terms": "Ideal gases at 1 bar, of rigid rotors with unscaled harmonic vibrations, each in one conformer. The entropy of modes under about 100 cm⁻¹ is damped by Grimme's formula. All the methods share these terms.", "rates": "Transition-state theory from the free reactants over each saddle, with Eckart's tunnelling. That is in series with their meeting, as hard spheres 5 Å across, and with the products' parting, by detailed balance with such a meeting (or for a single product, with its falling apart at kT/h). They're forward rates, in the limit of high pressure, with any complex in a steady state. An error of 10 kJ/mol changes one eightfold at 300 °C. The shared entropies' error can be tenfold too, and isn't in the spread."}, "known_errors": ["Against measurements on small molecules, ωB97M-V missed three of our five marks. Its reaction enthalpies are off by 7 kJ/mol on average (8%) in 27 cases with no transition metal, which passed, and by 20 (24%) in 14 with one, which missed. Its 16 rates of abstraction are off threefold on average, which passed. Its 12 other rates are off twentyfold, and their changes between like cases by 106%, which missed. The worst are its only two of transition metals: Ti(NMe2)4 with NH3 is ten million times too slow, for no known reason, and Fe(CO)4 with H2, which changes spin, 20,000 times too fast. Its 20 activation energies are off by 7 kJ/mol (42%), which missed. In that order CCSD(T), which lacks that Ti case, is off by 6%, 16%, elevenfold, eightfold and 21%. Four more cases have no calculated rate. Nearly all the rates are of silanes and germanes, and none is of Mo, W, Ru, Rh or Ir, nor of an exchange between centres, a silylation, an addition to an oxo or a transfer of O.", "In 47 random cases with a rate, most of them small, a separate search from other random starts gave one over ten times higher in 1 (2%), by 300,000 times, and over ten times lower in 2.", "DFT refines only the potential's lowest saddle for a stage, unless that fails. "], "molecules": {"Al(CH3CH(CH3)O)(CH3)2": {"spin": "singlet", "reacting_bonds": ["Al–O 1.70 Å, order 1.14"], "charges_e": ["Al +0.61"], "dipole_D": 0.99, "symmetry_number": 1}, "HBr": {"spin": "singlet", "reacting_bonds": ["H–Br 1.42 Å, order 0.99"], "dipole_D": 0.95, "symmetry_number": 1}, "Al(CH3)2Br": {"spin": "singlet", "reacting_bonds": ["Al–Br 2.27 Å, order 1.12"], "charges_e": ["Al +0.55"], "dipole_D": 2.3, "symmetry_number": 2}, "CH3CH(CH3)OH": {"spin": "singlet", "reacting_bonds": ["H–O 0.96 Å, order 0.98"], "dipole_D": 1.7, "symmetry_number": 1}}, "reaction_enthalpy_at_298_K_kJ_mol": {"ωB97M-V": -25.6, "PW6B95-D3(BJ)": -28.0, "PBE0-D3(BJ)": -32.8, "r²SCAN-D4": -26.1, "CCSD(T)": -24.9, "range": "7.9 kJ/mol, 29% of their mean size", "signs": "agree"}, "of_which_zero_point_kJ_mol": 12.0, "reaction_entropy_at_298_K_J_mol_K": 18.5, "ωB97M-V_reaction_free_energy_at_1_bar_kJ_mol": {"100 °C": -33.1, "200 °C": -35.9, "300 °C": -38.7, "400 °C": -41.5}, "paths": [{"whole_spin": "singlet", "tries": 80, "path": "The lowest found. A lower one may exist.", "stages": [{"no_barrier": "On the potential the free reactants can fall together into the products' complex with no barrier. ωB97X-D3(BJ) single points at 22 places on that approach, from +3 to -159 kJ/mol over those molecules in their lowest spins, show none over 4 kJ/mol, though one between two of them wouldn't show, and that functional and basis tend to bind more than ωB97M-V does."}], "lowest_complexes_found": [{"what": "the products' complex", "enthalpy_over_the_free_reactants_at_298_K_kJ_mol": {"ωB97M-V": -131.6, "PW6B95-D3(BJ)": -130.9, "PBE0-D3(BJ)": -135.7, "r²SCAN-D4": -131.6, "range": "4.8 kJ/mol, 4% of their mean size", "signs": "agree"}, "entropy_at_298_K_J_mol_K": -156.1, "parting": ["Al–O 1.95 Å, order 0.49", "H–Br 3.62 Å, order 0.00"], "forming": ["Al–Br 2.33 Å, order 0.96", "H–O 0.97 Å, order 0.93"], "charge_on_the_first_reactants_atoms_e": 0.08}, {"what": "the reactants' complex", "enthalpy_over_the_free_reactants_at_298_K_kJ_mol": {"ωB97M-V": -29.5, "PW6B95-D3(BJ)": -28.9, "PBE0-D3(BJ)": -36.4, "r²SCAN-D4": -35.8, "range": "7.5 kJ/mol, 23% of their mean size", "signs": "agree"}, "entropy_at_298_K_J_mol_K": -144.8, "parting": ["Al–O 1.72 Å, order 1.00", "H–Br 1.47 Å, order 0.88"], "forming": ["Al–Br 4.22 Å, order 0.00", "H–O 1.66 Å, order 0.09"], "charge_on_the_first_reactants_atoms_e": 0.12}]}], "rates": {"no_saddle": "The methods enter only by the reaction's free energy, so their agreement says nothing of the rate's error.", "°C": [100, 200, 300, 400], "log10_rate_constant_cm3_per_molecule_and_s": {"hard spheres": [-9.5, -9.4, -9.4, -9.4]}, "ωB97M-V_log10_chance_per_collision": [0.0, 0.0, 0.0, 0.0], "ωB97M-V_limited_at_300_°C_by": "the reactants' meeting, so this is only a ceiling, and the need to line up can make the real rate far lower"}, "run_times": ["search over shapes, conformers and spins, with the learned potential OrbMol-v2, 4 runs (2 to 20 atoms): 14 to 70 s each on 4 vCPUs (AMD EPYC, Intel Xeon).", "ωB97X-D3(BJ) relaxations and vibrations, and single points in four functionals, in PySCF (20 atoms): 726 s on 8 vCPUs (AMD EPYC).", "ωB97X-D3(BJ) relaxations and vibrations, and single points in four functionals, in PySCF, 3 runs (2 to 12 atoms): 10 to 243 s each on 4 vCPUs (AMD EPYC).", "search for a reaction's path, with the learned potential OrbMol-v2 (22 atoms): 1,132 s on 16 vCPUs (AMD EPYC).", "ωB97X-D3(BJ) single points along a path, in PySCF (22 atoms): 573 s on 8 vCPUs (AMD EPYC).", "ωB97X-D3(BJ) relaxation of a complex, its vibrations, and single points in four functionals, in PySCF, 2 runs (22 atoms): 1,290 to 1,508 s each on 8 vCPUs (AMD EPYC).", "CCSD(T) in a triple-zeta basis, and MP2 in that and a quadruple-zeta one, in PySCF (20 atoms): 2,099 s on 16 vCPUs (Intel Xeon).", "CCSD(T) in a triple-zeta basis, and MP2 in that and a quadruple-zeta one, in PySCF (2 atoms): 6 s on 4 vCPUs (AMD EPYC).", "CCSD(T) in a triple-zeta basis, and MP2 in that and a quadruple-zeta one, in PySCF, 2 runs (10 to 12 atoms): 253 to 348 s each on 8 vCPUs (AMD EPYC, Intel Xeon)."]}